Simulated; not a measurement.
{"reaction": "PtCl2(CO)2 + GeH2 → Pt(GeH2Cl)Cl(CO)2", "what": "Insertion in the gas: GeH2 inserts into the Pt–Cl bond.", "about": "One reaction of two uncharged molecules in the gas. The first is a precursor for atomic layer or chemical vapour deposition, a fragment of one or the product of its earlier exchanges, and the other a co-reactant, etchant, by-product or radical that it may meet. Such reactions run where doses overlap, and are only analogues of those on a surface. The reaction was listed by rule, so the same pair may react faster in another way, and its molecules may never have been made. Each is taken as a monomer, though some, such as BH3 and many of Al's, dimerise. Formulas show which atoms are joined, and no multiple bonds.", "method": {"program": "PySCF 2.15.1, in Gaussian basis sets with density fitting. Elements beyond Kr have scalar-relativistic core potentials, and lighter ones no relativity.", "search": "The learned potential OrbMol-v2 searched each molecule's shapes, conformers and spins. It sought the path from random guesses with the bonds half made, and by drawing the free molecules together, and followed each saddle down on both sides. Isomers of one complex are taken to interconvert freely.", "structures": "The lowest few forms of each molecule and the lowest path's saddles were relaxed in ωB97X-D3(BJ), in def2-TZVP with def2-SVP on C and H. So were that path's intermediates, and the reactants' complex and the deepest one where the potential binds them by over 34 kJ/mol, in one whole spin. That functional also gave the harmonic vibrations (by finite differences), the dipoles, the Mayer bond orders and the Hirshfeld charges, whose free atoms are spherical, spin-restricted Hartree–Fock ones.", "energies": "Single points on those structures in def2-TZVPD, with no counterpoise correction. ωB97M-V is the main method, and each molecule has the spin that is lowest in it. Open shells are unrestricted, and so is a singlet saddle, pair's complex or molecule with a partly filled d shell, where ωB97X-D3(BJ) finds that lower. Those states were tested for stability only in that functional, from which the others start. The d⁰ molecules of Cr, Ru and Os were tested too, unless a doubt says otherwise, but are taken as open shells only where all four functionals prefer that by 8 kJ/mol or more, since exact exchange favours it. Other singlet molecules are restricted and untested. r²SCAN has no exact exchange, and usually puts barriers too low. Spin–orbit coupling is left out, but for the levels of free O, OH and halogen atoms, which are from separate first-order PBE0 runs in our DFT code.", "CCSD(T)": "On restricted Hartree–Fock orbitals with a frozen core, in def2-TZVPP, plus MP2's change on going to def2-QZVPP. It isn't extrapolated to a complete basis. Transition metals' outer s and p shells, and the d shells of Ga to Br and In to I, are correlated in these valence bases with no counterpoise correction, which overbinds their saddles and complexes (by up to 26 kJ/mol, or 39%, in a few tests in MP2).", "thermal_terms": "Ideal gases at 1 bar, of rigid rotors with unscaled harmonic vibrations, each in one conformer. The entropy of modes under about 100 cm⁻¹ is damped by Grimme's formula. All the methods share these terms.", "rates": "Transition-state theory from the free reactants over each saddle, with Eckart's tunnelling. That is in series with their meeting, as hard spheres 5 Å across, and with the products' parting, by detailed balance with such a meeting (or for a single product, with its falling apart at kT/h). They're forward rates, in the limit of high pressure, with any complex in a steady state. An error of 10 kJ/mol changes one eightfold at 300 °C. The shared entropies' error can be tenfold too, and isn't in the spread."}, "known_errors": ["Against measurements on small molecules, ωB97M-V missed three of our five marks. Its reaction enthalpies are off by 7 kJ/mol on average (8%) in 27 cases with no transition metal, which passed, and by 20 (24%) in 14 with one, which missed. Its 16 rates of abstraction are off threefold on average, which passed. Its 12 other rates are off twentyfold, and their changes between like cases by 106%, which missed. The worst are its only two of transition metals: Ti(NMe2)4 with NH3 is ten million times too slow, for no known reason, and Fe(CO)4 with H2, which changes spin, 20,000 times too fast. Its 20 activation energies are off by 7 kJ/mol (42%), which missed. In that order CCSD(T), which lacks that Ti case, is off by 6%, 16%, elevenfold, eightfold and 21%. Four more cases have no calculated rate. Nearly all the rates are of silanes and germanes, and none is of Mo, W, Ru, Rh or Ir, nor of an exchange between centres, a silylation, an addition to an oxo or a transfer of O.", "In 47 random cases with a rate, most of them small, a separate search from other random starts gave one over ten times higher in 1 (2%), by 300,000 times, and over ten times lower in 2.", "DFT refines only the potential's lowest saddle for a stage, unless that fails. "], "molecules": {"PtCl2(CO)2": {"spin": "singlet", "reacting_bonds": ["Pt–Cl 2.28 Å, order 0.81"], "charges_e": ["Pt +0.33"], "dipole_D": 5.68, "symmetry_number": 2}, "GeH2": {"spin": "singlet", "dipole_D": 0.05, "symmetry_number": 2}, "Pt(GeH2Cl)Cl(CO)2": {"spin": "singlet", "reacting_bonds": ["Pt–Ge 2.42 Å, order 0.77", "Ge–Cl 2.18 Å, order 0.96"], "charges_e": ["Pt +0.20", "Ge +0.19"], "dipole_D": 3.96, "symmetry_number": 1}}, "the_parted_bond_in_the_product": "Pt–Cl 3.82 Å, order 0.00", "reaction_enthalpy_at_298_K_kJ_mol": {"ωB97M-V": -266.8, "PW6B95-D3(BJ)": -264.8, "PBE0-D3(BJ)": -274.9, "r²SCAN-D4": -272.1, "CCSD(T)": -273.9, "range": "10.1 kJ/mol, 4% of their mean size", "signs": "agree"}, "of_which_zero_point_kJ_mol": 13.3, "reaction_entropy_at_298_K_J_mol_K": -153.6, "ωB97M-V_reaction_free_energy_at_1_bar_kJ_mol": {"100 °C": -208.8, "200 °C": -192.5, "300 °C": -176.3, "400 °C": -160.1}, "paths": [{"whole_spin": "singlet", "tries": 64, "path": "The lowest found. A lower one may exist.", "stages": [{"no_barrier": "On the potential the free reactants can fall together into the product with no barrier. ωB97X-D3(BJ) single points at 21 places on that approach, from +1 to -317 kJ/mol over those molecules in their lowest spins, show none over 4 kJ/mol, though one between two of them wouldn't show, and that functional and basis tend to bind more than ωB97M-V does."}], "lowest_complexes_found": [{"what": "the reactants' complex", "enthalpy_over_the_free_reactants_at_298_K_kJ_mol": {"ωB97M-V": -60.8, "PW6B95-D3(BJ)": -69.0, "PBE0-D3(BJ)": -73.0, "r²SCAN-D4": -76.5, "range": "15.7 kJ/mol, 22% of their mean size", "signs": "agree"}, "entropy_at_298_K_J_mol_K": -148.1, "parting": ["Pt–Cl 2.33 Å, order 0.62"], "forming": ["Pt–Ge 3.22 Å, order 0.13", "Ge–Cl 2.52 Å, order 0.43"], "charge_on_the_first_reactants_atoms_e": 0.19}]}], "rates": {"no_saddle": "The methods enter only by the reaction's free energy, so their agreement says nothing of the rate's error.", "°C": [100, 200, 300, 400], "log10_rate_constant_cm3_per_molecule_and_s": {"hard spheres": [-9.5, -9.5, -9.5, -9.4]}, "ωB97M-V_log10_chance_per_collision": [0.0, 0.0, 0.0, 0.0], "ωB97M-V_limited_at_300_°C_by": "the reactants' meeting, so this is only a ceiling, and the need to line up can make the real rate far lower"}, "doubts": ["A single product has to lose its energy in collisions, so at a reactor's low pressure the rate can be far lower, or the product may fall apart in another way."], "run_times": ["search over shapes, conformers and spins, with the learned potential OrbMol-v2, 3 runs (3 to 10 atoms): 9 to 54 s each on 4 vCPUs (AMD EPYC, Intel Xeon).", "ωB97X-D3(BJ) relaxations and vibrations, and single points in four functionals, in PySCF (7 atoms): 2,332 s on 16 vCPUs (AMD EPYC).", "ωB97X-D3(BJ) relaxations and vibrations, and single points in four functionals, in PySCF (3 atoms): 19 s on 4 vCPUs (AMD EPYC).", "ωB97X-D3(BJ) relaxations and vibrations, and single points in four functionals, in PySCF (10 atoms): 1,457 s on 8 vCPUs (AMD EPYC).", "search for a reaction's path, with the learned potential OrbMol-v2 (10 atoms): 292 s on 16 vCPUs (AMD EPYC).", "ωB97X-D3(BJ) single points along a path, in PySCF (10 atoms): 945 s on 8 vCPUs (AMD EPYC).", "ωB97X-D3(BJ) relaxation of a complex, its vibrations, and single points in four functionals, in PySCF (10 atoms): 1,611 s on 8 vCPUs (AMD EPYC).", "CCSD(T) in a triple-zeta basis, and MP2 in that and a quadruple-zeta one, in PySCF (7 atoms): 822 s on 16 vCPUs (AMD EPYC).", "CCSD(T) in a triple-zeta basis, and MP2 in that and a quadruple-zeta one, in PySCF (3 atoms): 7 s on 4 vCPUs (AMD EPYC).", "CCSD(T) in a triple-zeta basis, and MP2 in that and a quadruple-zeta one, in PySCF (10 atoms): 2,004 s on 32 vCPUs (AMD EPYC)."]}